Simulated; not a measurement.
{"formula": "FrAgPS3", "space_group": "C2/m", "property": "orbital make-up of the electronic states", "method": {"name": "r²SCAN+rVV10, with Löwdin's projections of the states", "program": "our DFT code", "known_error": "In our tests on 61 crystals, our DFT code and VASP agreed within 0.05 eV on a centre and 1 point on a share nine times in ten, but another choice of orbitals often changes a share by 10 to 60% of itself, and typically moves a centre by 0.1 eV, or by 0.3 for an early metal's d and 0.7 for a metal's p."}, "notes": ["Our DFT code projects the states on free atoms' orbitals, made orthogonal by Löwdin's method, and our own script averages over energy, so counts and shares are approximate.", "A shell's centre is the mean energy of the middle 80% of its filled states, over all its element's atoms, and its marks are the means around their 10% and 90% points. Its count includes its share of the bonds, so a formally empty shell has one too.", "Energies are from the valence-band top, and states are counted down to −12 eV, or −17 for P 3p and S 3p. A shell may have gaps between its marks, so its centre is a mean and needn't be a level. Weight in a distant band can pull a mark far out, and the centre too.", "The shares of the highest filled and the lowest empty state are means over any states that are degenerate with them. Those within 0.3 eV can differ, since a flatter band nearby can outweigh that state.", "The values leave out spin–orbit coupling.", "The remaining notes are on the crystal's structure and ground state.", "Nearly all the compounds of Fr from which the hull is built are copies of like elements' compounds, so a missing competing phase is likelier than usual.", "r²SCAN+rVV10 puts Cu's and Ag's filled d levels too high, so such a compound's gap is typically 0.6 to 1.1 eV too narrow, and can close."], "caution": "Some of these results are doubtful; see the notes after them.", "values": {"filled_shells": {"Ag 4d": {"electrons_per_atom": 9.8, "centre_eV": -3.24, "lower_mark_eV": -4.4, "upper_mark_eV": -2.0}, "P 3p": {"electrons_per_atom": 2.9, "centre_eV": null, "lower_mark_eV": null, "upper_mark_eV": -2.7}, "S 3p": {"electrons_per_atom": 4.7, "centre_eV": -2.15, "lower_mark_eV": -5.8, "upper_mark_eV": -0.4}}, "shares_within_0.3_eV_of_the_valence_band_top_percent": {"S 3p": 92, "Ag 4d": 4, "P 3p": 1, "the rest": 3}, "shares_within_0.3_eV_of_the_conduction_band_bottom_percent": {"P 3p": 17, "S 3p": 17, "Ag 4d": 1, "the rest": 65}, "shares_of_the_highest_filled_state_percent": {"S 3p": 95, "Ag 4d": 4, "the rest": 1}, "shares_of_the_lowest_empty_state_percent": {"S 3p": 18, "P 3p": 12, "Ag 4d": 1, "the rest": 68}}, "structure": {"cell": {"a": 12.738, "b": 7.204, "c": 7.921, "beta": 108.91}, "sites": [["Fr", "4i", 0.1952, 0, 0.7229], ["Ag", "4g", 0, 0.2653, 0], ["P", "4i", 0.4811, 0, 0.3503], ["S", "4i", 0.3182, 0, 0.2266], ["S", "8j", 0.0615, 0.2625, 0.3146]], "relaxed_in": "r²SCAN+rVV10", "starting_structure": "a guess, made by putting other elements into another crystal's structure, with its cell estimated from like compounds, by learned potentials and a fit to DFT's volumes"}, "ground_state": {"method": "r²SCAN+rVV10", "program": "our DFT code", "energy_above_hull_meV_per_atom": 0, "magnetic_order": "none"}, "notes_on_the_results": {"notes": ["Part of P 3p lies far down, among the s bands, which pull its lower mark down to −12.8 eV, and can pull its centre too, which comes out at −6.91 eV, so neither is given as a value.", "The rest of the states lies in shells that aren't named, such as most elements' outer s, or in no orbital, as between the atoms. At the conduction-band bottom it is so large that the named shells are a poor description. Most metals' empty p shells aren't projected on, so their neighbours' counts and shares take in part of that weight."]}, "run_times": {"this_property": ["Our DFT code, r²SCAN+rVV10 single point with density of states (12 atoms, 4×4×4 k-mesh, 648-point k-mesh for the density of states): 39 s on 16 vCPUs (Intel Xeon)."]}}